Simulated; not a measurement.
{"reaction": "Ru(dmbd)(CO)2 + N2O → RuO(dmbd)(CO)2 + N2", "what": "Oxidation in the gas: N2O gives its O to the metal.", "abbreviations": {"dmbd": "2,3-dimethylbutadiene, C6H10"}, "about": "One reaction of two uncharged molecules in the gas. The first is a precursor for atomic layer or chemical vapour deposition, a fragment of one or the product of its earlier exchanges, and the other a co-reactant, etchant, by-product or radical that it may meet. Such reactions run where doses overlap, and are only analogues of those on a surface. The reaction was listed by rule, so the same pair may react faster in another way, and its molecules may never have been made. Each is taken as a monomer, though some, such as BH3 and many of Al's, dimerise. Formulas show which atoms are joined, and no multiple bonds.", "method": {"program": "PySCF 2.15.1, in Gaussian basis sets with density fitting. Elements beyond Kr have scalar-relativistic core potentials, and lighter ones no relativity.", "search": "The learned potential OrbMol-v2 searched each molecule's shapes, conformers and spins. It sought the path from random guesses with the bonds half made, and by drawing the free molecules together, and followed each saddle down on both sides. Isomers of one complex are taken to interconvert freely.", "structures": "The lowest few forms of each molecule and the lowest path's saddles were relaxed in ωB97X-D3(BJ), in def2-TZVP with def2-SVP on C and H. So were that path's intermediates, and the reactants' complex and the deepest one where the potential binds them by over 34 kJ/mol, in one whole spin. That functional also gave the harmonic vibrations (by finite differences), the dipoles, the Mayer bond orders and the Hirshfeld charges, whose free atoms are spherical, spin-restricted Hartree–Fock ones.", "energies": "Single points on those structures in def2-TZVPD, with no counterpoise correction. ωB97M-V is the main method, and each molecule has the spin that is lowest in it. Open shells are unrestricted, and so is a singlet saddle, pair's complex or molecule with a partly filled d shell, where ωB97X-D3(BJ) finds that lower. Those states were tested for stability only in that functional, from which the others start. The d⁰ molecules of Cr, Ru and Os were tested too, unless a doubt says otherwise, but are taken as open shells only where all four functionals prefer that by 8 kJ/mol or more, since exact exchange favours it. Other singlet molecules are restricted and untested. r²SCAN has no exact exchange, and usually puts barriers too low. Spin–orbit coupling is left out, but for the levels of free O, OH and halogen atoms, which are from separate first-order PBE0 runs in our DFT code.", "thermal_terms": "Ideal gases at 1 bar, of rigid rotors with unscaled harmonic vibrations, each in one conformer. The entropy of modes under about 100 cm⁻¹ is damped by Grimme's formula. All the methods share these terms.", "rates": "Transition-state theory from the free reactants over each saddle, with Eckart's tunnelling. That is in series with their meeting, as hard spheres 5 Å across, and with the products' parting, by detailed balance with such a meeting (or for a single product, with its falling apart at kT/h). They're forward rates, in the limit of high pressure, with any complex in a steady state. An error of 10 kJ/mol changes one eightfold at 300 °C. The shared entropies' error can be tenfold too, and isn't in the spread."}, "known_errors": ["Against measurements on small molecules, ωB97M-V missed three of our five marks. Its reaction enthalpies are off by 7 kJ/mol on average (8%) in 27 cases with no transition metal, which passed, and by 20 (24%) in 14 with one, which missed. Its 16 rates of abstraction are off threefold on average, which passed. Its 12 other rates are off twentyfold, and their changes between like cases by 106%, which missed. The worst are its only two of transition metals: Ti(NMe2)4 with NH3 is ten million times too slow, for no known reason, and Fe(CO)4 with H2, which changes spin, 20,000 times too fast. Its 20 activation energies are off by 7 kJ/mol (42%), which missed. In that order CCSD(T), which lacks that Ti case, is off by 6%, 16%, elevenfold, eightfold and 21%. Four more cases have no calculated rate. Nearly all the rates are of silanes and germanes, and none is of Mo, W, Ru, Rh or Ir, nor of an exchange between centres, a silylation, an addition to an oxo or a transfer of O.", "In 47 random cases with a rate, most of them small, a separate search from other random starts gave one over ten times higher in 1 (2%), by 300,000 times, and over ten times lower in 2.", "DFT refines only the potential's lowest saddle for a stage, unless that fails. "], "molecules": {"Ru(dmbd)(CO)2": {"spin": "singlet", "charges_e": ["Ru +0.30"], "dipole_D": 3.22, "symmetry_number": 1}, "N2O": {"spin": "singlet", "reacting_bonds": ["N–O 1.18 Å, order 1.74"], "charges_e": ["N +0.22"], "dipole_D": 0.16, "symmetry_number": 1}, "RuO(dmbd)(CO)2": {"spin": "singlet", "other_spins_over_it_kJ_mol": {"triplet": {"ωB97M-V": 0.0, "PW6B95-D3(BJ)": 10.4, "PBE0-D3(BJ)": 12.8, "r²SCAN-D4": 22.6}}, "reacting_bonds": ["Ru–O 1.72 Å, order 1.65"], "charges_e": ["Ru +0.44"], "dipole_D": 4.21, "symmetry_number": 1}, "N2": {"spin": "singlet", "dipole_D": 0.0, "symmetry_number": 2}}, "reaction_enthalpy_at_298_K_kJ_mol": {"ωB97M-V": -92.1, "PW6B95-D3(BJ)": -79.6, "PBE0-D3(BJ)": -67.4, "r²SCAN-D4": -96.3, "range": "28.9 kJ/mol, 34% of their mean size", "signs": "agree"}, "of_which_zero_point_kJ_mol": -7.4, "reaction_entropy_at_298_K_J_mol_K": 5.0, "ωB97M-V_reaction_free_energy_at_1_bar_kJ_mol": {"100 °C": -93.9, "200 °C": -94.4, "300 °C": -95.0, "400 °C": -95.6}, "paths": [{"whole_spin": "singlet", "tries": 696, "path": "The lowest found. A lower one may exist.", "stages": [{"saddle_between": "the reactants' complex and an intermediate with both the old and the new bonds, by descents in DFT", "imaginary_mode_cm-1": "671i", "enthalpy_over_the_free_reactants_at_298_K_kJ_mol": {"ωB97M-V": 92.0, "PW6B95-D3(BJ)": 94.1, "PBE0-D3(BJ)": 90.6, "r²SCAN-D4": 66.7, "range": "27.4 kJ/mol, 32% of their mean size", "signs": "agree"}, "of_which_zero_point_kJ_mol": -6.3, "entropy_at_298_K_J_mol_K": -149.5, "parting": ["N–O 1.30 Å, order 1.12"], "forming": ["Ru–O 2.09 Å, order 0.49"], "charge_on_the_first_reactants_atoms_e": 0.3, "spin_on_them": -0.58, "structure_Å": "Ru 0.00 0.00 0.00; C -0.29 -0.78 1.97; H 0.53 -1.29 2.48; H -1.24 -1.33 2.02; C -0.29 0.65 2.02; C 0.72 1.41 2.85; H 1.60 0.78 3.05; H 0.28 1.69 3.82; H 1.07 2.33 2.36; C -1.27 1.31 1.19; C -2.12 0.48 0.41; H -2.56 -0.43 0.83; H -2.71 0.97 -0.37; C -1.25 2.81 0.98; H -1.76 3.06 0.04; H -0.24 3.22 0.95; H -1.80 3.30 1.81; C -0.47 -1.71 -0.75; O -0.81 -2.77 -1.01; C 1.89 -0.35 0.01; O 3.00 -0.59 0.08; N 0.96 -0.57 -3.06; N 0.57 0.48 -2.81; O -0.16 0.97 -1.85"}], "lowest_complexes_found": [{"what": "the reactants' complex", "enthalpy_over_the_free_reactants_at_298_K_kJ_mol": {"ωB97M-V": -56.8, "PW6B95-D3(BJ)": -53.7, "PBE0-D3(BJ)": -60.9, "r²SCAN-D4": -64.7, "range": "11.0 kJ/mol, 19% of their mean size", "signs": "agree"}, "entropy_at_298_K_J_mol_K": -154.9, "parting": ["N–O 1.18 Å, order 1.85"], "forming": ["Ru–O 4.42 Å, order 0.02"], "other_bonds_between_the_two": ["Ru–N 2.13 Å, order 0.19"], "charge_on_the_first_reactants_atoms_e": -0.05}]}], "rates": {"°C": [100, 200, 300, 400], "log10_rate_constant_cm3_per_molecule_and_s": {"ωB97M-V": [-27.0, -24.2, -22.4, -21.0], "PW6B95-D3(BJ)": [-27.3, -24.5, -22.6, -21.2], "PBE0-D3(BJ)": [-26.9, -24.1, -22.2, -20.9], "r²SCAN-D4": [-23.5, -21.4, -20.1, -19.1], "range": [3.8, 3.1, 2.5, 2.1]}, "ωB97M-V_log10_chance_per_collision": [-17.6, -14.8, -13.0, -11.7], "ωB97M-V_limited_at_300_°C_by": "a saddle", "ωB97M-V_tunnelling_factor_at_the_highest_saddle": [1.3, 1.2, 1.1, 1.1]}, "doubts": ["N2O's saddles are easily missed. In 49 such reactions of carbonyls, half as many tries again raised three rates (6%) by two to six powers of ten, so a far faster path may exist.", "Some of these results are doubtful; see the notes after them."], "notes_on_the_results": {"doubts": ["The singlet saddle mixes spins (⟨S²⟩ is 0.66 in ωB97M-V, for 0), so one determinant describes it poorly, and nothing was projected out.", "In DFT the singlet path stops at an intermediate, and the rest of the way wasn't followed, so a higher saddle may have been missed."]}, "run_times": ["search over shapes, conformers and spins, with the learned potential OrbMol-v2, 4 runs (2 to 22 atoms): 12 to 410 s each on 4 vCPUs (AMD EPYC, Intel Xeon).", "ωB97X-D3(BJ) relaxations and vibrations, and single points in four functionals, in PySCF (21 atoms): 2,797 s on 8 vCPUs (AMD EPYC).", "ωB97X-D3(BJ) relaxations and vibrations, and single points in four functionals, in PySCF, 2 runs (2 to 3 atoms): 9 to 39 s each on 4 vCPUs (AMD EPYC).", "ωB97X-D3(BJ) relaxations and vibrations, and single points in four functionals, in PySCF (22 atoms): 5,484 s on 16 vCPUs (AMD EPYC).", "search for a reaction's path, with the learned potential OrbMol-v2, 3 runs (24 atoms): 1,820 to 2,333 s each on 16 vCPUs (AMD EPYC).", "ωB97X-D3(BJ) saddle search and vibrations, and single points in four functionals, in PySCF (24 atoms): 13,473 s on 16 vCPUs (AMD EPYC).", "ωB97X-D3(BJ) relaxation of a complex, its vibrations, and single points in four functionals, in PySCF (24 atoms): 4,115 s on 16 vCPUs (AMD EPYC)."]}